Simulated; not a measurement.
{"formula": "Hf6C4As", "space_group": "Cmcm", "property": "Bader charges", "method": {"name": "r²SCAN, with Bader's analysis of the density", "program": "our DFT code", "known_error": "In our tests on over 100 crystals, our DFT code's and VASP's mean charges of an element differed by 0.01 e in the median, and by about 0.3 e at most, in perchlorates, where our DFT code's match a calculation with all the electrons."}, "notes": ["Sites are numbered by element in the order of the structure's list, and are given only where an element's atoms differ by 0.05 e or more.", "A Bader charge is not an oxidation state: in a salt it's usually smaller, and in an alloy it also counts how the atoms share the space.", "Our own script averages the atoms' charges, and gives any maximum of the density on a bond between two like atoms of a non-metal or metalloid to those atoms.", "Electrons between the atoms, as in an electride, count as an atom's unless the density has a maximum there.", "The values leave out spin–orbit coupling."], "values": {"mean_charges_e": {"Hf": 1.75, "C": -2.18, "As": -1.76}, "charges_of_unlike_sites_e": {"Hf1": 1.97, "Hf2": 1.31, "Hf3": 1.94, "Hf4": 1.67}, "mean_basin_volumes_Å3": {"Hf": 12.9, "C": 14.3, "As": 24.1}}, "structure": {"cell": {"a": 3.369, "b": 10.981, "c": 17.196}, "sites": [["Hf", "4a", 0, 0, 0], ["Hf", "4c", 0, 0.1513, 0.25], ["Hf", "8f", 0, 0.2744, 0.5776], ["Hf", "8f", 0, 0.4626, 0.1512], ["C", "8f", 0, 0.0904, 0.1235], ["C", "8f", 0, 0.361, 0.0401], ["As", "4c", 0, 0.8375, 0.25]], "relaxed_in": "r²SCAN", "starting_structure": "a guess, made by putting other elements into another crystal's structure, and relaxing or resizing it with learned potentials"}, "ground_state": {"method": "r²SCAN", "program": "our DFT code", "energy_above_hull_meV_per_atom": 0, "magnetic_order": "none"}, "run_times": {"this_property": ["Our DFT code, r²SCAN single point with Bader charges (22 atoms, 300 k-points): 28 s on 16 vCPUs (AMD EPYC)."]}}